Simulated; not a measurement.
{"formula": "Rb2BO2(OH)", "space_group": "Pnma", "property": "effective masses", "method": {"name": "r²SCAN without spin–orbit coupling or phonons, as the bare bands' conductivity masses, averaged over each edge's carriers at 300 K", "program": "The DFT code and BoltzTraP2 26.3.1", "known_error": "We have no test on bands as narrow as its holes', whose masses depend strongly on the functional, and whose real carriers often hop as small polarons, while in our tests the electrons' masses of 12 semiconductors were 8% off HSE06's."}, "notes": ["A carrier's mass is the harmonic mean over directions.", "The distance to the next band is the least at one k-point, among the states within 0.1 eV of the edge.", "Values are capped at 50 mₑ. A heavier mass is only rough, and the interpolation's noise can make it far too light.", "The remaining notes are on the crystal's structure and ground state.", "The gap in r²SCAN is typically 20 to 30% too narrow, by our tests."], "values": {"electron_mass_mₑ": 0.51, "electron_masses_by_direction_mₑ": {"along b": 0.47, "along a": 0.51, "along c": 0.55}, "electron_density_of_states_mass_mₑ": 0.5, "effective_density_of_conduction_states_at_300_K_per_cm3": 9e+18, "conduction_bottom_at": "Γ", "distance_to_the_next_conduction_band_eV": 0.88, "hole_mass_mₑ": 6.0, "hole_masses_by_direction_mₑ": {"along a": 2.1, "along b": "over 50", "along c": "over 50"}, "hole_density_of_states_mass_mₑ": 14, "effective_density_of_valence_states_at_300_K_per_cm3": 1.3e+21, "valence_top_at": "Γ", "distance_to_the_next_valence_band_eV": 0.0}, "structure": {"cell": {"a": 9.387, "b": 4.394, "c": 10.964}, "sites": [["Rb", "4c", 0.0658, 0.25, 0.1167], ["Rb", "4c", 0.166, 0.25, 0.4408], ["H", "4c", 0.4334, 0.25, 0.7702], ["B", "4c", 0.1529, 0.25, 0.7538], ["O", "4c", 0.0227, 0.25, 0.68], ["O", "4c", 0.1394, 0.25, 0.8765], ["O", "4c", 0.276, 0.25, 0.6895]], "relaxed_in": "r²SCAN", "starting_structure": "a guess, made by putting other elements into another crystal's structure, and relaxing or resizing it with learned potentials"}, "ground_state": {"method": "r²SCAN", "program": "dft", "energy_above_hull_meV_per_atom": 0, "magnetic_order": "none"}, "notes_on_the_results": {"notes": ["Holes, whose edge lies at Γ: 2.12 mₑ along a, 64 along b and 110 along c, with a harmonic mean of 6.04. Their density-of-states mass, with all bands and valleys, is 13.6 mₑ. At the edge's own wavevector, the next band lies 0.01 eV lower. Among the states within 0.1 eV of the edge, that vertical distance falls to zero."]}, "run_times": {"this_property": ["r²SCAN single point with band energies, 5 runs (28 atoms, 24 k-points): from 8 s (bands at 32 k-points) to 28 s (bands at 320 k-points) on 16 vCPUs (AMD EPYC), summing to 87 s.", "r²SCAN single point with band energies (28 atoms, 24 k-points, bands at 1 k-point): 10 s on 4 vCPUs (AMD EPYC).", "BoltzTraP2, band interpolation and Boltzmann transport (28 atoms, 5 bands, 400 irreducible k-points): 3 s on 4 vCPUs (Intel Xeon).", "Together these used 24 vCPU-minutes."]}}